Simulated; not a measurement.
{"series": "The slip by 1/3[-1 2 -1 0] on (1 0 -1 0) in hcp Ru, by biaxial strain", "what_changes": "the biaxial strain", "about": "These values are gathered from the members' own records, and the series may have further members that aren't given here. A pair of members is compared in the methods that have both. The methods disagree on it if two put it in opposite orders, each by more than any stated margin, and it's otherwise too close to tell if one is within that margin. Signs are counted likewise. A percentage is null where the mean size is within the margin. Agreement between methods doesn't show that they're right.", "quantities": [{"quantity": "the highest energy on the straight path, in mJ/m²", "methods_and_checks": [{"for": ["−2% of biaxial strain", "+2% of biaxial strain"], "about": "r²SCAN relaxed a member in the DFT code, with plane waves and PAW, and any other functional is a single point on that structure, scaled to its own volume but for HSE06 and TASK. The strain lies in the fault's plane, and the crystal is free along the normal. The energy of slip hasn't been checked against measurements. The effect of strain or of carriers hasn't been checked against measurements."}, {"for": ["none"], "about": "r²SCAN relaxed a member in the DFT code, with plane waves and PAW, and any other functional is a single point on that structure, scaled to its own volume but for HSE06 and TASK. The energy of slip hasn't been checked against measurements."}], "members": [{"member": "−2% of biaxial strain", "r2SCAN": 1059.0, "PBEsol": 1095.0, "RPBE": 959.0, "LDA": 1131.0}, {"member": "none", "r2SCAN": 1213.0, "PBEsol": 1260.0, "RPBE": 1096.0, "LDA": 1304.0}, {"member": "+2% of biaxial strain", "r2SCAN": 1305.0, "PBEsol": 1365.0, "RPBE": 1180.0, "LDA": 1413.0}], "agreement": {"margin": 5.0, "all methods": {"on_each_member's_sign": {"agree": 3, "disagree": 0}, "on_each_pair's_order": {"agree": 3, "disagree": 0}}, "PBEsol against r2SCAN": {"on_each_member's_sign": {"agree": 3, "disagree": 0}, "on_each_pair's_order": {"agree": 3, "disagree": 0}, "mean_difference": 47.7, "mean_absolute_difference_as_percent_of_the_mean_size": 4.0, "mean_absolute_difference_in_changes_between_members_as_percent_of_their_mean_size": 9.8}, "RPBE against r2SCAN": {"on_each_member's_sign": {"agree": 3, "disagree": 0}, "on_each_pair's_order": {"agree": 3, "disagree": 0}, "mean_difference": -114.0, "mean_absolute_difference_as_percent_of_the_mean_size": 9.6, "mean_absolute_difference_in_changes_between_members_as_percent_of_their_mean_size": 10.2}, "LDA against r2SCAN": {"on_each_member's_sign": {"agree": 3, "disagree": 0}, "on_each_pair's_order": {"agree": 3, "disagree": 0}, "mean_difference": 90.3, "mean_absolute_difference_as_percent_of_the_mean_size": 7.6, "mean_absolute_difference_in_changes_between_members_as_percent_of_their_mean_size": 14.6}}}, {"quantity": "the highest energy on the path that relaxes sideways, in mJ/m²", "methods_and_checks": [{"for": ["−2% of biaxial strain", "+2% of biaxial strain"], "about": "r²SCAN relaxed a member in the DFT code, with plane waves and PAW, and any other functional is a single point on that structure, scaled to its own volume but for HSE06 and TASK. The strain lies in the fault's plane, and the crystal is free along the normal. The energy of slip hasn't been checked against measurements. The effect of strain or of carriers hasn't been checked against measurements."}, {"for": ["none"], "about": "r²SCAN relaxed a member in the DFT code, with plane waves and PAW, and any other functional is a single point on that structure, scaled to its own volume but for HSE06 and TASK. The energy of slip hasn't been checked against measurements."}], "members": [{"member": "−2% of biaxial strain", "r2SCAN": 1059.0, "PBEsol": 1094.0, "RPBE": 958.0, "LDA": 1130.0}, {"member": "none", "r2SCAN": 1177.0, "PBEsol": 1235.0, "RPBE": 1068.0, "LDA": 1272.0}, {"member": "+2% of biaxial strain", "r2SCAN": 1196.0, "PBEsol": 1266.0, "RPBE": 1088.0, "LDA": 1304.0}], "agreement": {"margin": 5.0, "all methods": {"on_each_member's_sign": {"agree": 3, "disagree": 0}, "on_each_pair's_order": {"agree": 3, "disagree": 0}}, "PBEsol against r2SCAN": {"on_each_member's_sign": {"agree": 3, "disagree": 0}, "on_each_pair's_order": {"agree": 3, "disagree": 0}, "mean_difference": 54.3, "mean_absolute_difference_as_percent_of_the_mean_size": 4.7, "mean_absolute_difference_in_changes_between_members_as_percent_of_their_mean_size": 25.5}, "RPBE against r2SCAN": {"on_each_member's_sign": {"agree": 3, "disagree": 0}, "on_each_pair's_order": {"agree": 3, "disagree": 0}, "mean_difference": -106.0, "mean_absolute_difference_as_percent_of_the_mean_size": 9.3, "mean_absolute_difference_in_changes_between_members_as_percent_of_their_mean_size": 5.8}, "LDA against r2SCAN": {"on_each_member's_sign": {"agree": 3, "disagree": 0}, "on_each_pair's_order": {"agree": 3, "disagree": 0}, "mean_difference": 91.3, "mean_absolute_difference_as_percent_of_the_mean_size": 8.0, "mean_absolute_difference_in_changes_between_members_as_percent_of_their_mean_size": 27.0}}}]}